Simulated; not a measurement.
{"step": "CH2CO* → CH2C* + O*", "face": "Rh(111)", "method": "r²SCAN+rVV10 single points in two plane-wave PAW programs, our DFT code and VASP 6.6.1 (at 600 eV, mostly on its GW or hard potentials, with real-space projectors and from a rough start in RPBE), on a saddle and the minima on its two sides, as rev-vdW-DF2 made them from a learned potential's path. They share the slab of 64 atoms, the k-mesh and the smearing. Both values are without spin, so that they can be compared. rev-vdW-DF2 found no moment at the saddle, though r²SCAN may have a lower, magnetic state. The minima needn't be the lowest states of the reactants and products, and a star marks what is adsorbed. This tests the programs, and says nothing of the functional's own error.", "bonded": {"before": "C to 1 Rh; C to 3 Rh; O to 1 Rh", "top": "C to 1 Rh; C to 3 Rh; O to 2 Rh", "after": "C to 1 Rh; C to 3 Rh; O to 3 Rh"}, "top_above_the_minimum_before_it_eV": {"our DFT code": 1.402, "VASP": 1.394, "difference": "0.008 eV, 0.6% of their mean size"}, "top_above_the_minimum_after_it_eV": {"our DFT code": 1.439, "VASP": 1.435, "difference": "0.004 eV, 0.3% of their mean size"}, "run_times": ["r²SCAN+rVV10 single point on a slab in our DFT code, with a search for lower electronic states, 3 runs (69 atoms): 131 to 146 s each on 16 vCPUs (AMD EPYC)."]}